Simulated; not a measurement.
{"material": "Cmcm ZrSi₂(021) on R-3m Ba₂PCl(0001)", "family": "metals on semiconductors and insulators", "design": {"substrate": "Ba2PCl", "film": "ZrSi2", "fit": 1}, "method": "One abrupt interface between two stoichiometric slabs in vacuum, at 0 K, with the film strained to the substrate. Indices are on the axes of each space group's standard setting. Each crystal was relaxed beforehand in r²SCAN+rVV10 in VASP. The learned potential PET-MAD ranked its faces and endings, and with D3 chose the arrangement, and but for magnetic metals and some other magnets set the film's thinning and inner displacements and each slab's far face, which DFT holds as they are. r²SCAN+rVV10 in our DFT code (PAW, 480 eV, dipole correction) relaxed up to 6 Å on each side of the interface, and the same atoms of each slab alone, for up to three pairs of endings. The values are those of the pair with the highest work of separation less the cost of its two cuts, which is the potential's less what the bare slabs gain in DFT. Band edges are those of the unstrained bulk crystals in HSE06, plus any spin–orbit shift from r²SCAN in VASP, lined up by the atoms' potentials in each slab's middle, and followed to the interface along any field there.", "check_against_measurements": {"summary": "The barriers were compared with published measurements on 249 pairs, whatever face was measured and with a pair's two barriers related by its measured gap, and were 0.45 eV off for electrons and 0.53 for holes (root mean square), with the largest misses on wide gaps. Their differences between two substrates under one metal beat predicting none, though for electrons only narrowly without the gaps of over 5 eV, but those between two metals on one substrate didn't: they were 0.44 eV off against 0.38, though 70% of those measured at 0.2 eV or more had the right sign. The works were compared with those of 62 pairs, mostly from liquid drops on ceramics or glass and then raised by 28% (the median by which the solid metals' calculated surface energies exceed their liquids' measured surface tensions), and were 0.76 J/m² too high on average, most of all on nitrides, SiC and diamond, and their differences were worse than predicting none (1.04 against 0.54 J/m²). The dipole is unchecked. Where two metals' barriers were calculated to differ by 0.65 eV or more, the measured difference was typically a third of that, so a ranking of metals is the calculation's, and may not hold in real contacts. The 25 electron barriers that were calculated at 0.6 eV or less, with 1.5 eV or more for holes, were 0.5 eV too low on average. About a fifth of the library was added after this comparison: most of its magnets, ordered alloys and semimetals, every crystal of over 24 atoms, and those with Pr, Nd or a noble gas. Eleven electron barriers with those metals, seven of them Cr's, were then 0.77 eV off, or 0.43 without Cr on BN, which was 2.2 eV too low. Three more were stopped unfinished.", "properties": {"electron barrier": {"bar": "missed, with an error in a change of substrate of 0.63 eV, against a bar of 0.40 and 1.31 for predicting no change", "least_change_taken_as_resolved": "0.65 eV"}, "hole barrier": {"bar": "missed, with an error in a change of substrate of 0.80 eV, against a bar of 0.40 and 1.71 for predicting no change", "least_change_taken_as_resolved": "0.8 eV"}}, "failed": {"a barrier's change between two metals on one substrate": "an error of 0.44 eV, against a bar of 0.40 and 0.38 for predicting no change", "work of separation": "an error in a change of 1.04 J/m², against a bar of 0.45 and 0.54 for predicting no change"}}, "known_limit": "Against measurements of liquid metals on crystals with a gap, this method's works of separation did worse than predicting no change. They are those of ideal, clean faces, and can be many times the measured ones, above all on diamond, SiC and nitrides. Our DFT code often warns that a k-mesh, which is shifted off Γ, lacks the crystal's symmetry. For 107 bulk crystals with that warning, the HSE06 gaps were within 0.1 eV of VASP's. Its effect on the slabs is untested.", "warnings": ["Nothing tests how far the two crystals would react in time, or whether this interface could be grown. Other faces, endings or oxygen contents can give very different values."], "caution": "Some of these results are doubtful; see the notes after them.", "substrate": {"formula": "Ba2PCl", "space_group": "R-3m", "lattice_lengths_A": [4.645, 4.645, 22.327], "face": "(0001)", "cells_in_the_ending": 2, "outer_planes_before_relaxing": "Cl, Ba₂ at 2.0 Å", "on_the_relaxed_bare_face": "each element's outermost atom lies at a depth of 0.0 Å for Cl, 1.7 Å for Ba and 3.4 Å for P", "hse06_gap_eV": 1.82, "r2scan_rvv10_gap_without_spin_orbit_coupling_eV": 1.33, "spin_orbit_coupling_included": true, "bare_ionisation_energy_eV": 4.37, "bare_electron_affinity_eV": 2.55}, "film": {"formula": "ZrSi2", "space_group": "Cmcm", "lattice_lengths_A": [3.682, 14.811, 3.664], "face": "(021)", "cells_in_the_ending": 1, "outer_planes_before_relaxing": "Si, Si at 0.3 Å, Zr₂ at 1.2 Å, Si at 2.0 Å", "on_the_relaxed_bare_face": "each element's outermost atom lies at a depth of 0.0 Å for Si and 1.1 Å for Zr", "note": "The lattice lengths are the unstrained crystal's, and the bare levels the strained film's.", "bare_work_function_eV": 4.87}, "fit": "5 cells of ZrSi₂(021) on 8 of Ba₂PCl(0001), with [5-12] along [41-50], in 149.5 Å² and 216 atoms; the film is strained by +0.9% and −2.6% in the plane and +0.3% along its normal", "values": {"electron_barrier_eV": 1.3, "hole_barrier_eV": 0.51, "work_of_separation_J_per_m2": 0.48, "shortest_distance_across_A": 2.27, "interface_dipole_eV": 1.02}, "standard_errors": {}, "definitions": {"electron_barrier_eV": "The substrate's conduction edge less the Fermi level.", "hole_barrier_eV": "The Fermi level less the substrate's valence edge.", "work_of_separation_J_per_m2": "The energy to part the interface into two relaxed slabs, with the film still strained.", "shortest_distance_across_A": "The shortest distance between an atom of the substrate and one of the film.", "interface_dipole_eV": "How far joining raises the film's levels against the substrate's, from where a common vacuum level puts them."}, "search": ["the learned potential PET-MAD, with D3's dispersion, relaxed 32 placings, and has a work of separation of 0.62 J/m² for this one", "Ba₂PCl(0001) is made neutral by a partly filled outer plane, and ends, before relaxing and in 2 cells of its face, in Cl, Ba₂ at 2.0 Å", "ZrSi₂ ends, before relaxing and in one cell of its face, in Si, Si at 0.3 Å, Zr₂ at 1.2 Å, Si at 2.0 Å"], "other_endings": [], "bonding": "shortest distance across 2.27 Å (Si–Cl, the film's atom first); contacts within 1.17 times their covalent radii and 0.7 Å of both atoms' shortest: Si–Cl 1.3 per nm² at 2.27–2.28 Å, Zr–Cl 2.7 per nm² at 2.70–2.72 Å, Si–Ba 4.7 per nm² at 3.47–3.68 Å, Zr–Ba 2.0 per nm² at 4.01–4.40 Å", "structure": {"cell_A": [[-2.322, 12.067, 0.0], [-11.611, -4.022, 0.0], [0.0, 0.0, 50.4]], "symbols": "Cl Ba Ba P P Ba Ba Cl Cl Ba Ba P P Ba Ba Cl Cl Ba Ba P P Ba Ba Cl Cl Ba Ba P P Ba Ba Cl Cl Ba Ba P P Ba Ba Cl Cl Ba Ba P P Ba Ba Cl Cl Ba Ba P P Ba Ba Cl Cl Ba Ba P P Ba Ba Cl Cl Ba Ba P P Ba Ba Cl Cl Ba Ba P P Ba Ba Cl Cl Ba Ba P P Ba Ba Cl Cl Ba Ba P P Ba Ba Cl Si Si Zr Zr Si Si Si Si Zr Zr Si Si Si Si Zr Zr Si Si Si Si Zr Zr Si Si Si Si Zr Zr Si Si Si Si Zr Zr Si Si Si Si Zr Zr Si Si Si Si Zr Zr Si Si Si Si Zr Zr Si Si Si Si Zr Zr Si Si Si Si Zr Zr Si Si Si Si Zr Zr Si Si Si Si Zr Zr Si Si Si Si Zr Zr Si Si Si Si Zr Zr Si Si Si Si Zr Zr Si Si Si Si Zr Zr Si Si Si Si Zr Zr Si Si Si Si Zr Zr Si Si Si Si Zr Zr Si Si", "substrate_atoms": 96, "positions_from_the_learned_potential_A": [[-11.54, 1.3, 7.54], [-11.5, 3.95, 9.26], [-7.07, 4.08, 9.41], [-2.33, 6.71, 10.97], [-9.28, 2.68, 11.09], [-2.28, 9.35, 12.68], [-11.66, 1.36, 12.71], [-9.29, 0.0, 14.78], [-11.61, 4.02, 14.78], [-9.29, 2.68, 16.82], [-11.61, 6.7, 16.82], [-11.61, 1.34, 18.5], [-2.32, 9.39, 18.5], [-11.61, 4.02, 20.19], [-4.64, 8.04, 20.19], [-2.32, 6.7, 22.23], [-9.29, 2.68, 22.23], [-2.37, 9.42, 24.47], [-9.34, 5.38, 24.4], [-9.36, 0.04, 26.05], [-11.62, 4.08, 26.07], [-9.32, 2.7, 27.87], [-2.3, 6.57, 27.61], [-3.38, 8.57, 29.54], [-2.25, 1.3, 7.54], [-2.21, 3.95, 9.26], [-9.39, 0.06, 9.41], [-4.66, 2.68, 10.97], [-11.61, -1.35, 11.09], [-4.6, 5.33, 12.68], [-2.37, 1.36, 12.71], [-11.61, -4.02, 14.78], [-2.32, 4.02, 14.78], [-11.61, -1.34, 16.82], [-2.32, 6.7, 16.82], [-2.32, 1.34, 18.5], [-4.64, 5.36, 18.5], [-2.32, 4.02, 20.19], [-6.97, 4.02, 20.19], [-4.64, 2.68, 22.23], [-11.61, -1.34, 22.23], [-4.7, 5.39, 24.37], [-11.58, 1.39, 24.34], [-0.07, 0.04, 26.15], [-2.28, 3.98, 25.84], [-11.76, -1.32, 27.83], [-4.63, 2.65, 27.53], [-4.63, 5.17, 29.14], [-9.22, 5.32, 7.54], [-9.18, 7.98, 9.26], [-4.75, 8.1, 9.41], [-11.62, 6.71, 10.97], [-6.96, 6.7, 11.09], [-9.25, -2.71, 12.68], [-9.33, 5.39, 12.71], [-6.97, 4.02, 14.78], [-9.29, 8.04, 14.78], [-6.97, 6.7, 16.82], [-6.97, -1.34, 16.82], [-9.29, 5.36, 18.5], [-9.29, -2.68, 18.5], [-9.29, 8.04, 20.19], [-11.61, -4.02, 20.19], [-11.61, 6.7, 22.23], [-6.97, 6.7, 22.23], [-9.35, -2.67, 24.47], [-7.0, 9.31, 24.34], [-7.05, 4.06, 26.02], [-9.35, 8.0, 26.07], [-7.0, 6.71, 27.87], [-11.69, 6.74, 27.89], [-9.13, -1.45, 29.53], [-6.9, 9.35, 7.54], [-4.53, -0.07, 9.26], [-0.1, 0.06, 9.41], [-6.98, -1.34, 10.97], [-4.64, 10.72, 11.09], [-6.92, 1.31, 12.68], [-7.01, 9.41, 12.71], [-4.64, 8.04, 14.78], [-4.64, 0.0, 14.78], [-4.64, 10.73, 16.82], [-4.64, 2.68, 16.82], [-6.97, 9.39, 18.5], [-6.97, 1.34, 18.5], [-4.64, 0.0, 20.19], [-9.29, 0.0, 20.19], [-6.97, -1.34, 22.23], [-4.64, 10.73, 22.23], [-7.03, 1.36, 24.36], [-2.29, 1.31, 24.27], [-4.72, 8.07, 26.05], [-4.59, -0.04, 25.84], [-4.74, 10.83, 27.84], [-6.85, -1.3, 27.6], [-6.82, 1.4, 29.14], [-5.25, 5.13, 42.86], [-8.48, 6.99, 42.38], [-2.84, 5.89, 41.8], [-5.82, 7.6, 41.61], [-8.16, 8.95, 40.91], [-5.08, 5.03, 40.53], [-6.98, 6.13, 39.62], [-1.93, 5.36, 39.19], [-4.24, 6.69, 38.52], [-7.27, 8.44, 38.25], [-3.55, 4.15, 37.58], [-6.44, 5.82, 37.24], [-8.32, 6.9, 36.29], [-3.3, 6.15, 35.94], [-5.62, 7.49, 35.26], [-2.61, 3.61, 34.98], [-4.92, 4.93, 34.34], [-7.78, 6.58, 33.9], [-1.83, 5.29, 32.96], [-4.7, 6.93, 32.68], [-7.11, 8.34, 31.96], [-4.03, 4.45, 31.67], [-6.42, 5.81, 31.37], [-9.49, 7.58, 30.62], [-3.4, 8.35, 42.86], [-6.62, 10.21, 42.38], [-12.59, 5.08, 41.8], [-3.96, 10.82, 41.61], [-3.98, 0.1, 40.91], [-3.22, 8.25, 40.53], [-5.12, 9.34, 39.62], [-11.69, 4.56, 39.19], [-2.38, 9.91, 38.52], [-3.09, -0.41, 38.25], [-1.7, 7.37, 37.58], [-4.58, 9.03, 37.24], [-6.46, 10.12, 36.29], [-13.05, 5.35, 35.94], [-3.76, 10.71, 35.26], [-12.36, 2.8, 34.99], [-3.05, 8.17, 34.36], [-5.97, 9.85, 33.92], [-11.54, 4.47, 32.98], [-2.82, 10.29, 32.64], [-2.9, -0.47, 31.97], [-2.16, 7.66, 31.78], [-4.55, 9.05, 31.48], [-5.24, -1.33, 30.65], [-7.11, 1.92, 42.86], [-10.33, 3.78, 42.38], [-4.7, 2.67, 41.8], [-7.67, 4.38, 41.61], [-10.02, 5.74, 40.91], [-6.94, 1.81, 40.53], [-8.84, 2.91, 39.62], [-3.79, 2.14, 39.19], [-6.1, 3.48, 38.52], [-9.13, 5.22, 38.25], [-5.41, 0.93, 37.58], [-8.29, 2.6, 37.24], [-10.17, 3.68, 36.29], [-5.16, 2.93, 35.94], [-7.48, 4.27, 35.27], [-4.48, 0.39, 34.98], [-6.77, 1.73, 34.33], [-9.63, 3.38, 33.9], [-3.71, 2.1, 32.97], [-6.55, 3.73, 32.63], [-8.97, 5.13, 31.91], [-5.9, 1.19, 31.67], [-8.29, 2.58, 31.38], [-11.36, 4.37, 30.61], [-13.15, 7.55, 42.86], [-2.44, 1.36, 42.38], [-10.74, 8.3, 41.8], [-11.39, -2.05, 41.61], [-2.12, 3.32, 40.91], [-12.97, 7.45, 40.53], [-0.94, 0.5, 39.62], [-9.83, 7.78, 39.19], [-9.81, -2.96, 38.52], [-1.23, 2.81, 38.25], [-11.45, 6.56, 37.58], [-0.4, 0.18, 37.24], [-2.28, 1.27, 36.29], [-11.2, 8.56, 35.94], [-11.2, -2.16, 35.26], [-10.5, 6.01, 34.99], [-12.8, 7.35, 34.37], [-1.8, 0.99, 33.94], [-9.69, 7.69, 32.98], [-10.36, -2.77, 32.64], [-1.08, 2.68, 31.97], [-11.9, 6.83, 31.78], [-0.23, 0.08, 31.01], [-3.39, 1.92, 30.65], [-8.97, -1.3, 42.86], [-12.19, 0.56, 42.38], [-6.56, -0.55, 41.8], [-9.53, 1.16, 41.61], [-11.87, 2.52, 40.91], [-8.79, -1.4, 40.53], [-10.69, -0.31, 39.62], [-5.65, -1.07, 39.19], [-7.96, 0.26, 38.52], [-10.99, 2.0, 38.25], [-7.27, -2.29, 37.58], [-10.15, -0.62, 37.24], [-12.03, 0.47, 36.29], [-7.02, -0.28, 35.94], [-9.34, 1.05, 35.26], [-8.64, 9.24, 34.99], [-8.63, -1.51, 34.35], [-11.54, 0.17, 33.92], [-5.54, -1.13, 32.97], [-8.39, 0.52, 32.67], [-10.81, 1.92, 31.96], [-7.75, -2.03, 31.77], [-10.15, -0.66, 31.48], [-1.5, 5.14, 30.65]], "relaxed_positions_A": [[-11.54, 1.3, 7.54], [-11.5, 3.95, 9.26], [-7.07, 4.08, 9.41], [-2.33, 6.71, 10.97], [-9.28, 2.68, 11.09], [-2.28, 9.35, 12.68], [-11.66, 1.36, 12.71], [-9.29, 0.0, 14.78], [-11.61, 4.02, 14.78], [-9.29, 2.68, 16.82], [-11.61, 6.7, 16.82], [-11.61, 1.34, 18.5], [-2.32, 9.39, 18.5], [-11.61, 4.02, 20.19], [-4.64, 8.04, 20.19], [-2.32, 6.7, 22.23], [-9.29, 2.68, 22.23], [-2.33, 9.4, 24.35], [-9.31, 5.37, 24.31], [-9.33, 0.01, 26.0], [-11.59, 4.06, 26.02], [-9.27, 2.7, 27.78], [-2.27, 6.59, 27.57], [-3.46, 8.55, 29.57], [-2.25, 1.3, 7.54], [-2.21, 3.95, 9.26], [-9.39, 0.06, 9.41], [-4.66, 2.68, 10.97], [-11.61, -1.35, 11.09], [-4.6, 5.33, 12.68], [-2.37, 1.36, 12.71], [-11.61, -4.02, 14.78], [-2.32, 4.02, 14.78], [-11.61, -1.34, 16.82], [-2.32, 6.7, 16.82], [-2.32, 1.34, 18.5], [-4.64, 5.36, 18.5], [-2.32, 4.02, 20.19], [-6.97, 4.02, 20.19], [-4.64, 2.68, 22.23], [-11.61, -1.34, 22.23], [-4.66, 5.38, 24.27], [-11.56, 1.37, 24.25], [-0.04, 0.01, 26.07], [-2.26, 4.0, 25.8], [-11.71, -1.32, 27.71], [-4.59, 2.64, 27.48], [-4.55, 5.15, 29.09], [-9.22, 5.32, 7.54], [-9.18, 7.98, 9.26], [-4.75, 8.1, 9.41], [-11.62, 6.71, 10.97], [-6.96, 6.7, 11.09], [-9.25, -2.71, 12.68], [-9.33, 5.39, 12.71], [-6.97, 4.02, 14.78], [-9.29, 8.04, 14.78], [-6.97, 6.7, 16.82], [-6.97, -1.34, 16.82], [-9.29, 5.36, 18.5], [-9.29, -2.68, 18.5], [-9.29, 8.04, 20.19], [-11.61, -4.02, 20.19], [-11.61, 6.7, 22.23], [-6.97, 6.7, 22.23], [-9.31, -2.69, 24.35], [-6.97, 9.31, 24.26], [-7.01, 4.04, 25.96], [-9.32, 7.99, 26.02], [-6.97, 6.67, 27.79], [-11.65, 6.72, 27.79], [-9.15, -1.35, 29.56], [-6.9, 9.35, 7.54], [-4.53, -0.07, 9.26], [-0.1, 0.06, 9.41], [-6.98, -1.34, 10.97], [-4.64, 10.72, 11.09], [-6.92, 1.31, 12.68], [-7.01, 9.41, 12.71], [-4.64, 8.04, 14.78], [-4.64, 0.0, 14.78], [-4.64, 10.73, 16.82], [-4.64, 2.68, 16.82], [-6.97, 9.39, 18.5], [-6.97, 1.34, 18.5], [-4.64, 0.0, 20.19], [-9.29, 0.0, 20.19], [-6.97, -1.34, 22.23], [-4.64, 10.73, 22.23], [-7.0, 1.34, 24.27], [-2.28, 1.31, 24.19], [-4.67, 8.06, 26.0], [-4.6, -0.05, 25.8], [-4.71, 10.79, 27.71], [-6.85, -1.34, 27.57], [-6.76, 1.34, 29.09], [-5.26, 5.14, 42.88], [-8.48, 7.0, 42.39], [-2.85, 5.89, 41.82], [-5.82, 7.61, 41.63], [-8.16, 8.96, 40.93], [-5.09, 5.04, 40.55], [-6.99, 6.13, 39.64], [-1.94, 5.37, 39.21], [-4.25, 6.7, 38.54], [-7.28, 8.45, 38.27], [-3.56, 4.16, 37.6], [-6.44, 5.82, 37.26], [-8.32, 6.91, 36.31], [-3.31, 6.16, 35.96], [-5.64, 7.5, 35.27], [-2.62, 3.61, 34.99], [-4.94, 4.94, 34.31], [-7.81, 6.59, 33.93], [-1.82, 5.29, 32.97], [-4.74, 6.93, 32.63], [-7.14, 8.35, 32.01], [-4.03, 4.45, 31.65], [-6.44, 5.8, 31.29], [-9.5, 7.58, 30.62], [-3.4, 8.36, 42.88], [-6.63, 10.22, 42.39], [-12.6, 5.09, 41.82], [-3.96, 10.82, 41.63], [-3.98, 0.11, 40.93], [-3.23, 8.26, 40.55], [-5.13, 9.35, 39.64], [-11.69, 4.56, 39.21], [-2.39, 9.92, 38.54], [-3.1, -0.4, 38.27], [-1.7, 7.37, 37.6], [-4.59, 9.04, 37.26], [-6.47, 10.13, 36.31], [-13.06, 5.35, 35.96], [-3.78, 10.73, 35.28], [-12.36, 2.8, 34.99], [-3.07, 8.18, 34.36], [-5.99, 9.86, 33.95], [-11.55, 4.49, 32.98], [-2.84, 10.29, 32.63], [-2.94, -0.46, 31.99], [-2.17, 7.66, 31.8], [-4.57, 9.06, 31.48], [-5.24, -1.35, 30.65], [-7.12, 1.92, 42.88], [-10.34, 3.78, 42.39], [-4.7, 2.68, 41.82], [-7.68, 4.39, 41.63], [-10.02, 5.74, 40.93], [-6.94, 1.82, 40.55], [-8.84, 2.92, 39.64], [-3.8, 2.15, 39.21], [-6.11, 3.48, 38.54], [-9.14, 5.23, 38.27], [-5.42, 0.94, 37.6], [-8.3, 2.61, 37.26], [-10.18, 3.69, 36.31], [-5.17, 2.94, 35.96], [-7.49, 4.28, 35.29], [-4.48, 0.4, 34.99], [-6.79, 1.74, 34.31], [-9.65, 3.4, 33.93], [-3.71, 2.1, 32.98], [-6.59, 3.76, 32.6], [-8.99, 5.15, 31.95], [-5.91, 1.2, 31.65], [-8.28, 2.61, 31.29], [-11.36, 4.37, 30.62], [-13.16, 7.55, 42.88], [-2.45, 1.37, 42.39], [-10.74, 8.31, 41.82], [-11.4, -2.05, 41.63], [-2.13, 3.33, 40.93], [-12.98, 7.45, 40.55], [-0.95, 0.5, 39.64], [-9.84, 7.78, 39.21], [-9.82, -2.95, 38.54], [-1.24, 2.82, 38.27], [-11.46, 6.57, 37.6], [-0.41, 0.19, 37.26], [-2.29, 1.28, 36.31], [-11.2, 8.57, 35.96], [-11.22, -2.15, 35.28], [-10.51, 6.03, 34.99], [-12.83, 7.36, 34.36], [-1.81, 1.0, 33.95], [-9.7, 7.69, 32.98], [-10.37, -2.74, 32.62], [-1.11, 2.71, 31.99], [-11.92, 6.84, 31.79], [-0.26, 0.11, 31.0], [-3.38, 1.91, 30.65], [-8.98, -1.29, 42.88], [-12.2, 0.56, 42.39], [-6.56, -0.54, 41.82], [-9.54, 1.17, 41.63], [-11.88, 2.52, 40.93], [-8.8, -1.4, 40.55], [-10.7, -0.3, 39.64], [-5.66, -1.07, 39.21], [-7.96, 0.26, 38.54], [-10.99, 2.01, 38.27], [-7.28, -2.28, 37.6], [-10.16, -0.61, 37.26], [-12.04, 0.47, 36.31], [-7.02, -0.28, 35.96], [-9.35, 1.07, 35.27], [-8.65, 9.24, 34.99], [-8.65, -1.5, 34.36], [-11.57, 0.19, 33.95], [-5.53, -1.13, 32.97], [-8.41, 0.57, 32.63], [-10.84, 1.95, 32.01], [-7.76, -2.02, 31.79], [-10.16, -0.64, 31.48], [-1.48, 5.15, 30.65]], "largest_force_eV_per_A": 0.04}, "notes_on_the_results": {"warnings": ["Ba₂PCl's bare levels, and so the dipole, are those of its partly filled plane, and may be far from a real surface's. So may the line-up, where the crystals hardly bond.", "The joined cell has rearranged, moving an atom of Cl in Ba₂PCl by 1.4 Å, and another search could end elsewhere."]}, "run_times": ["structure search with the learned potential PET-MAD and D3 (216 atoms): 339 s on 16 vCPUs (AMD EPYC).", "r²SCAN+rVV10 potentials and edges of a bulk crystal in our DFT code (4 atoms): 6 s on 16 vCPUs (AMD EPYC).", "HSE06 band edges of a bulk crystal in our DFT code (4 atoms): 13 s on 16 vCPUs (Intel Xeon).", "r²SCAN+rVV10 relaxation of a slab in our DFT code, 3 runs (96 to 216 atoms): 127 to 1,002 s each on 16 vCPUs (Intel Xeon).", "r²SCAN+rVV10 single point of a slab in our DFT code (216 atoms): 781 s on 60 vCPUs (Intel Xeon).", "r²SCAN+rVV10 single point of a slab in our DFT code, 2 runs (96 to 120 atoms): 58 to 167 s each on 16 vCPUs (AMD EPYC)."]}